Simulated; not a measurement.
{"material": "Pnma TiSi(210) on I4/mmm Ca₄P₂O(001)", "family": "metals on semiconductors and insulators", "design": {"substrate": "Ca4P2O", "film": "TiSi", "fit": 1}, "method": "One abrupt interface between two stoichiometric slabs in vacuum, at 0 K, with the film strained to the substrate. Indices are on the axes of each space group's standard setting. Each crystal was relaxed beforehand in r²SCAN+rVV10 in VASP. The learned potential PET-MAD ranked its faces and endings, and with D3 chose the arrangement, and but for magnetic metals and some other magnets set the film's thinning and inner displacements and each slab's far face, which DFT holds as they are. r²SCAN+rVV10 in our DFT code (PAW, 480 eV, dipole correction) relaxed up to 6 Å on each side of the interface, and the same atoms of each slab alone, for up to three pairs of endings. The values are those of the pair with the highest work of separation less the cost of its two cuts, which is the potential's less what the bare slabs gain in DFT. Band edges are those of the unstrained bulk crystals in HSE06, plus any spin–orbit shift from r²SCAN in VASP, lined up by the atoms' potentials in each slab's middle, and followed to the interface along any field there.", "check_against_measurements": {"summary": "The barriers were compared with published measurements on 249 pairs, whatever face was measured and with a pair's two barriers related by its measured gap, and were 0.45 eV off for electrons and 0.53 for holes (root mean square), with the largest misses on wide gaps. Their differences between two substrates under one metal beat predicting none, though for electrons only narrowly without the gaps of over 5 eV, but those between two metals on one substrate didn't: they were 0.44 eV off against 0.38, though 70% of those measured at 0.2 eV or more had the right sign. The works were compared with those of 62 pairs, mostly from liquid drops on ceramics or glass and then raised by 28% (the median by which the solid metals' calculated surface energies exceed their liquids' measured surface tensions), and were 0.76 J/m² too high on average, most of all on nitrides, SiC and diamond, and their differences were worse than predicting none (1.04 against 0.54 J/m²). The dipole is unchecked. Where two metals' barriers were calculated to differ by 0.65 eV or more, the measured difference was typically a third of that, so a ranking of metals is the calculation's, and may not hold in real contacts. The 25 electron barriers that were calculated at 0.6 eV or less, with 1.5 eV or more for holes, were 0.5 eV too low on average. About a fifth of the library was added after this comparison: most of its magnets, ordered alloys and semimetals, every crystal of over 24 atoms, and those with Pr, Nd or a noble gas. Eleven electron barriers with those metals, seven of them Cr's, were then 0.77 eV off, or 0.43 without Cr on BN, which was 2.2 eV too low. Three more were stopped unfinished.", "properties": {"electron barrier": {"bar": "missed, with an error in a change of substrate of 0.63 eV, against a bar of 0.40 and 1.31 for predicting no change", "least_change_taken_as_resolved": "0.65 eV"}, "hole barrier": {"bar": "missed, with an error in a change of substrate of 0.80 eV, against a bar of 0.40 and 1.71 for predicting no change", "least_change_taken_as_resolved": "0.8 eV"}}, "failed": {"a barrier's change between two metals on one substrate": "an error of 0.44 eV, against a bar of 0.40 and 0.38 for predicting no change", "work of separation": "an error in a change of 1.04 J/m², against a bar of 0.45 and 0.54 for predicting no change"}}, "known_limit": "Against measurements of liquid metals on crystals with a gap, this method's works of separation did worse than predicting no change. They are those of ideal, clean faces, and can be many times the measured ones, above all on diamond, SiC and nitrides. Our DFT code often warns that a k-mesh, which is shifted off Γ, lacks the crystal's symmetry. For 107 bulk crystals with that warning, the HSE06 gaps were within 0.1 eV of VASP's. Its effect on the slabs is untested.", "warnings": ["Nothing tests how far the two crystals would react in time, or whether this interface could be grown. Other faces, endings or oxygen contents can give very different values."], "substrate": {"formula": "Ca4P2O", "space_group": "I4/mmm", "lattice_lengths_A": [4.483, 4.483, 15.008], "face": "(001)", "cells_in_the_ending": 1, "outer_planes_before_relaxing": "Ca, P at 0.6 Å, Ca₂O at 2.6 Å", "on_the_relaxed_bare_face": "each element's outermost atom lies at a depth of 0.0 Å for Ca, 0.4 Å for P and 2.5 Å for O", "hse06_gap_eV": 2.04, "r2scan_rvv10_gap_without_spin_orbit_coupling_eV": 1.58, "spin_orbit_coupling_included": false, "bare_ionisation_energy_eV": 3.95, "bare_electron_affinity_eV": 1.91}, "film": {"formula": "TiSi", "space_group": "Pnma", "lattice_lengths_A": [6.5, 3.627, 4.988], "face": "(210)", "cells_in_the_ending": 1, "outer_planes_before_relaxing": "Ti₂Si₂, Ti₂Si₂ at 0.7 Å, Ti₂Si₂ at 2.5 Å", "on_the_relaxed_bare_face": "each element's outermost atom lies at a depth of 0.0 Å for Si and 0.4 Å for Ti", "note": "The lattice lengths are the unstrained crystal's, and the bare levels the strained film's.", "bare_work_function_eV": 4.47}, "fit": "2 cells of TiSi(210) on 5 of Ca₄P₂O(001), with [001] along [2-10], in 100.5 Å² and 185 atoms; the film is strained by +2.9% and +0.5% in the plane and −0.4% along its normal", "values": {"electron_barrier_eV": 0.54, "hole_barrier_eV": 1.49, "work_of_separation_J_per_m2": 1.09, "shortest_distance_across_A": 2.43, "interface_dipole_eV": 2.01}, "standard_errors": {}, "definitions": {"electron_barrier_eV": "The substrate's conduction edge less the Fermi level.", "hole_barrier_eV": "The Fermi level less the substrate's valence edge.", "work_of_separation_J_per_m2": "The energy to part the interface into two relaxed slabs, with the film still strained.", "shortest_distance_across_A": "The shortest distance between an atom of the substrate and one of the film.", "interface_dipole_eV": "How far joining raises the film's levels against the substrate's, from where a common vacuum level puts them."}, "search": ["the learned potential PET-MAD, with D3's dispersion, relaxed 32 placings, and has a work of separation of 1.30 J/m² for this one", "Ca₄P₂O ends, before relaxing and in one cell of its face, in Ca, P at 0.6 Å, Ca₂O at 2.6 Å", "TiSi ends, before relaxing and in one cell of its face, in Ti₂Si₂, Ti₂Si₂ at 0.7 Å, Ti₂Si₂ at 2.5 Å"], "other_endings": [], "bonding": "shortest distance across 2.43 Å (Si–P, the film's atom first); contacts within 1.17 times their covalent radii and 0.7 Å of both atoms' shortest: Si–P 1.0 per nm² at 2.43 Å, Si–Ca 7.0 per nm² at 2.71–3.30 Å, Ti–P 2.0 per nm² at 2.71–2.91 Å, Ti–Ca 4.0 per nm² at 2.99–3.28 Å", "structure": {"cell_A": [[4.483, 8.966, 0.0], [-8.966, 4.483, 0.0], [0.0, 0.0, 46.08]], "symbols": "Ca P Ca Ca O P Ca Ca P Ca Ca O P Ca Ca P Ca Ca O P Ca Ca P Ca Ca O P Ca Ca P Ca Ca O P Ca Ca P Ca Ca O P Ca Ca P Ca Ca O P Ca Ca P Ca Ca O P Ca Ca P Ca Ca O P Ca Ca P Ca Ca O P Ca Ca P Ca Ca O P Ca Ca P Ca Ca O P Ca Ca P Ca Ca O P Ca Ca P Ca Ca O P Ca Ca P Ca Ca O P Ca Si Si Ti Ti Ti Ti Si Si Si Si Ti Ti Ti Ti Si Si Si Si Ti Ti Ti Ti Si Si Si Si Ti Ti Ti Ti Si Si Si Si Ti Ti Ti Ti Si Si Si Si Ti Ti Ti Ti Si Si Si Si Ti Ti Ti Ti Si Si Si Si Ti Ti Ti Ti Si Si Si Si Ti Ti Ti Ti Si Si Si Si Ti Ti Ti Ti Si Si", "substrate_atoms": 105, "positions_from_the_learned_potential_A": [[-4.48, 4.49, 6.67], [-2.25, 6.72, 7.12], [-2.24, 4.48, 9.18], [-4.49, 6.72, 9.19], [-4.48, 4.48, 9.14], [-2.24, 6.72, 11.24], [-0.0, 8.97, 11.8], [-2.24, 6.72, 14.11], [-4.48, 4.48, 14.67], [-4.48, 6.72, 16.71], [-2.24, 4.48, 16.71], [-2.24, 6.72, 16.71], [-4.48, 4.48, 18.75], [-2.24, 6.72, 19.31], [-4.48, 4.48, 21.61], [-2.24, 6.72, 22.17], [-2.25, 4.49, 24.21], [-4.51, 6.72, 24.31], [-4.5, 4.47, 24.21], [-2.38, 6.66, 26.28], [0.09, 8.97, 26.47], [-4.48, 8.97, 6.67], [-2.25, 11.21, 7.12], [-2.24, 8.96, 9.18], [-4.49, 11.21, 9.19], [-4.48, 8.96, 9.14], [-2.24, 11.21, 11.24], [-4.48, 4.48, 11.8], [-2.24, 11.21, 14.11], [-4.48, 8.97, 14.67], [-4.48, 11.21, 16.71], [-2.24, 8.97, 16.71], [-2.24, 11.21, 16.71], [-4.48, 8.97, 18.75], [-2.24, 11.21, 19.31], [-4.48, 8.97, 21.61], [-2.24, 11.21, 22.17], [-2.25, 8.94, 24.16], [-4.46, 11.21, 24.21], [-4.49, 8.97, 24.25], [-2.05, 11.07, 26.25], [-4.37, 4.11, 26.73], [0.0, 0.01, 6.67], [-6.73, 6.72, 7.12], [-6.73, 4.48, 9.18], [-0.0, 2.24, 9.19], [4.48, 8.96, 9.14], [-6.72, 6.72, 11.24], [-4.48, 8.97, 11.8], [-6.72, 6.72, 14.11], [0.0, 0.0, 14.67], [0.0, 2.24, 16.71], [-6.72, 4.48, 16.71], [-6.72, 6.72, 16.71], [0.0, 0.0, 18.75], [-6.72, 6.72, 19.31], [-8.97, 4.48, 21.61], [-6.72, 6.72, 22.17], [-6.72, 4.45, 24.22], [-0.03, 2.28, 24.25], [-8.94, 4.49, 24.21], [-6.99, 6.91, 26.47], [-4.29, 9.1, 26.77], [0.0, 4.49, 6.67], [2.24, 6.72, 7.12], [2.24, 4.48, 9.18], [-0.0, 6.72, 9.19], [-0.0, 4.48, 9.14], [2.24, 6.72, 11.24], [4.48, 8.97, 11.8], [2.24, 6.72, 14.11], [0.0, 4.48, 14.67], [0.0, 6.72, 16.71], [-6.72, 8.97, 16.71], [2.24, 6.72, 16.71], [0.0, 4.48, 18.75], [2.24, 6.72, 19.31], [0.0, 4.48, 21.61], [2.24, 6.72, 22.17], [2.25, 4.54, 24.22], [-0.03, 6.73, 24.09], [-0.0, 4.51, 24.2], [2.27, 6.83, 26.23], [-0.15, 0.09, 26.7], [0.0, 8.97, 6.67], [-2.25, 2.24, 7.12], [2.24, 8.96, 9.18], [-0.0, 11.21, 9.19], [-0.0, 8.96, 9.14], [-2.24, 2.24, 11.24], [-0.0, 4.48, 11.8], [-2.24, 2.24, 14.11], [0.0, 8.97, 14.67], [-4.48, 2.24, 16.71], [2.24, 8.97, 16.71], [-2.24, 2.24, 16.71], [0.0, 8.97, 18.75], [-2.24, 2.24, 19.31], [0.0, 8.97, 21.61], [-2.24, 2.24, 22.17], [2.26, 8.95, 24.1], [0.01, 11.18, 24.09], [0.0, 8.94, 24.05], [-2.27, 2.12, 26.23], [0.04, 4.83, 26.71], [-1.16, 0.8, 39.41], [-5.18, 3.95, 39.41], [-7.42, 5.21, 38.99], [-3.51, 1.84, 38.99], [1.67, 7.69, 38.58], [-2.27, 11.0, 38.58], [-4.65, 12.18, 38.71], [-0.69, 8.89, 38.72], [-7.69, 3.98, 36.86], [-2.69, 2.79, 36.86], [-5.03, 3.97, 36.76], [-1.08, 0.66, 36.77], [-4.9, 10.93, 36.27], [0.15, 9.83, 36.27], [-2.25, 10.88, 36.09], [1.78, 7.74, 36.09], [-5.23, 2.81, 34.47], [-0.26, 1.52, 34.47], [-2.59, 2.76, 34.33], [-7.62, 3.91, 34.33], [-2.43, 9.73, 33.84], [2.6, 8.58, 33.84], [0.22, 9.71, 33.74], [-4.76, 10.98, 33.73], [-2.78, 1.57, 32.02], [-6.78, 4.76, 32.08], [-0.14, 1.51, 31.9], [-5.16, 2.69, 31.92], [-0.03, 8.49, 31.56], [-3.95, 11.84, 31.47], [2.61, 8.44, 31.24], [-2.33, 9.76, 31.29], [-0.35, 0.27, 29.56], [-4.31, 3.57, 29.56], [-6.68, 4.73, 29.6], [-2.66, 1.51, 29.41], [2.43, 7.16, 28.9], [-1.56, 10.7, 29.0], [-3.92, 11.59, 28.89], [0.22, 8.53, 29.12], [1.09, 5.28, 39.41], [-2.94, 8.44, 39.41], [-5.18, 9.7, 38.99], [-1.26, 6.32, 38.99], [-0.57, 3.21, 38.58], [-4.51, 6.52, 38.58], [-6.89, 7.69, 38.71], [-2.93, 4.41, 38.72], [-5.45, 8.46, 36.86], [-0.44, 7.27, 36.86], [-2.79, 8.45, 36.76], [1.16, 5.14, 36.77], [-7.14, 6.45, 36.27], [-2.09, 5.34, 36.27], [-4.49, 6.4, 36.09], [-0.46, 3.26, 36.09], [-2.99, 7.29, 34.47], [1.98, 6.0, 34.47], [-0.35, 7.24, 34.33], [-5.38, 8.39, 34.33], [-4.67, 5.25, 33.84], [0.36, 4.1, 33.84], [-2.05, 5.2, 33.73], [-7.0, 6.5, 33.69], [-0.53, 6.05, 32.12], [-4.54, 9.23, 32.14], [2.11, 5.98, 31.91], [-2.91, 7.17, 31.91], [-2.24, 4.02, 31.47], [-6.19, 7.34, 31.36], [0.41, 3.99, 31.29], [-4.55, 5.27, 31.27], [1.89, 4.76, 29.48], [-2.09, 8.14, 29.5], [-4.47, 9.21, 29.74], [-0.49, 6.01, 29.68], [0.21, 2.7, 29.13], [-3.56, 6.18, 29.06], [-5.97, 7.11, 28.59], [-1.99, 4.07, 28.91]], "relaxed_positions_A": [[-4.48, 4.49, 6.67], [-2.25, 6.72, 7.12], [-2.24, 4.48, 9.18], [-4.49, 6.72, 9.19], [-4.48, 4.48, 9.14], [-2.24, 6.72, 11.24], [0.0, 8.97, 11.8], [-2.24, 6.72, 14.11], [-4.48, 4.48, 14.67], [-4.48, 6.72, 16.71], [-2.24, 4.48, 16.71], [-2.24, 6.72, 16.71], [-4.48, 4.48, 18.75], [-2.24, 6.72, 19.31], [-4.48, 4.48, 21.61], [-2.24, 6.72, 22.17], [-2.26, 4.48, 24.21], [-4.5, 6.72, 24.28], [-4.51, 4.47, 24.17], [-2.37, 6.67, 26.24], [0.1, 9.01, 26.49], [-4.48, 8.97, 6.67], [-2.25, 11.21, 7.12], [-2.24, 8.96, 9.18], [-4.49, 11.21, 9.19], [-4.48, 8.96, 9.14], [-2.24, 11.21, 11.24], [-4.48, 4.48, 11.8], [-2.24, 11.21, 14.11], [-4.48, 8.97, 14.67], [-4.48, 11.21, 16.71], [-2.24, 8.97, 16.71], [-2.24, 11.21, 16.71], [-4.48, 8.97, 18.75], [-2.24, 11.21, 19.31], [-4.48, 8.97, 21.61], [-2.24, 11.21, 22.17], [-2.25, 8.93, 24.16], [-4.45, 11.21, 24.22], [-4.49, 8.97, 24.2], [-2.06, 11.08, 26.25], [-4.36, 4.12, 26.75], [0.0, 0.01, 6.67], [-6.73, 6.72, 7.12], [-6.73, 4.48, 9.18], [-0.0, 2.24, 9.19], [4.48, 8.96, 9.14], [-6.72, 6.72, 11.24], [-4.48, 8.97, 11.8], [-6.72, 6.72, 14.11], [0.0, 0.0, 14.67], [0.0, 2.24, 16.71], [-6.72, 4.48, 16.71], [-6.72, 6.72, 16.71], [0.0, 0.0, 18.75], [-6.72, 6.72, 19.31], [-8.97, 4.48, 21.61], [-6.72, 6.72, 22.17], [-6.72, 4.46, 24.25], [-0.03, 2.27, 24.23], [-8.94, 4.5, 24.19], [-6.96, 6.89, 26.46], [-4.28, 9.09, 26.82], [0.0, 4.49, 6.67], [2.24, 6.72, 7.12], [2.24, 4.48, 9.18], [-0.0, 6.72, 9.19], [-0.0, 4.48, 9.14], [2.24, 6.72, 11.24], [4.48, 8.97, 11.8], [2.24, 6.72, 14.11], [0.0, 4.48, 14.67], [0.0, 6.72, 16.71], [-6.72, 8.97, 16.71], [2.24, 6.72, 16.71], [0.0, 4.48, 18.75], [2.24, 6.72, 19.31], [0.0, 4.48, 21.61], [2.24, 6.72, 22.17], [2.25, 4.53, 24.24], [-0.03, 6.73, 24.1], [-0.0, 4.51, 24.17], [2.28, 6.82, 26.26], [-0.19, 0.11, 26.73], [0.0, 8.97, 6.67], [-2.25, 2.24, 7.12], [2.24, 8.96, 9.18], [-0.0, 11.21, 9.19], [-0.0, 8.96, 9.14], [-2.24, 2.24, 11.24], [0.0, 4.48, 11.8], [-2.24, 2.24, 14.11], [0.0, 8.97, 14.67], [-4.48, 2.24, 16.71], [2.24, 8.97, 16.71], [-2.24, 2.24, 16.71], [0.0, 8.97, 18.75], [-2.24, 2.24, 19.31], [0.0, 8.97, 21.61], [-2.24, 2.24, 22.17], [2.26, 8.95, 24.09], [0.01, 11.19, 24.07], [0.0, 8.94, 24.04], [-2.29, 2.14, 26.14], [0.01, 4.81, 26.75], [-1.18, 0.82, 39.5], [-5.2, 3.97, 39.5], [-7.44, 5.23, 39.08], [-3.53, 1.86, 39.09], [1.65, 7.71, 38.67], [-2.3, 11.02, 38.67], [-4.67, 12.2, 38.8], [-0.71, 8.91, 38.81], [-7.72, 4.0, 36.95], [-2.71, 2.81, 36.95], [-5.06, 3.99, 36.85], [-1.11, 0.68, 36.86], [-4.92, 10.95, 36.36], [0.13, 9.84, 36.36], [-2.27, 10.9, 36.18], [1.75, 7.76, 36.18], [-5.26, 2.83, 34.56], [-0.28, 1.54, 34.57], [-2.62, 2.78, 34.42], [-7.64, 3.93, 34.42], [-2.45, 9.75, 33.93], [2.58, 8.6, 33.94], [0.19, 9.72, 33.81], [-4.78, 11.0, 33.81], [-2.77, 1.57, 32.13], [-6.77, 4.76, 32.17], [-0.13, 1.53, 31.98], [-5.16, 2.68, 31.99], [-0.0, 8.49, 31.62], [-3.94, 11.84, 31.53], [2.63, 8.45, 31.33], [-2.31, 9.74, 31.37], [-0.33, 0.25, 29.62], [-4.27, 3.56, 29.61], [-6.64, 4.72, 29.66], [-2.65, 1.49, 29.54], [2.45, 7.16, 28.94], [-1.54, 10.68, 29.08], [-3.9, 11.58, 28.94], [0.22, 8.52, 29.15], [1.06, 5.3, 39.5], [-2.96, 8.46, 39.5], [-5.2, 9.71, 39.08], [-1.29, 6.34, 39.09], [-0.59, 3.23, 38.67], [-4.54, 6.54, 38.67], [-6.92, 7.71, 38.8], [-2.96, 4.43, 38.81], [-5.48, 8.48, 36.95], [-0.47, 7.29, 36.95], [-2.82, 8.47, 36.85], [1.13, 5.16, 36.86], [-7.16, 6.47, 36.36], [-2.11, 5.36, 36.36], [-4.52, 6.42, 36.18], [-0.49, 3.28, 36.18], [-3.01, 7.31, 34.56], [1.96, 6.02, 34.57], [-0.37, 7.26, 34.42], [-5.4, 8.41, 34.42], [-4.7, 5.27, 33.93], [0.34, 4.12, 33.94], [-2.07, 5.21, 33.81], [-7.02, 6.52, 33.77], [-0.53, 6.06, 32.21], [-4.54, 9.25, 32.22], [2.11, 6.0, 31.99], [-2.92, 7.16, 31.99], [-2.22, 4.03, 31.54], [-6.15, 7.34, 31.46], [0.43, 3.99, 31.38], [-4.55, 5.25, 31.34], [1.91, 4.75, 29.56], [-2.06, 8.12, 29.57], [-4.44, 9.19, 29.8], [-0.48, 5.98, 29.75], [0.25, 2.69, 29.24], [-3.57, 6.18, 29.14], [-5.99, 7.1, 28.68], [-1.97, 4.03, 28.96]], "largest_force_eV_per_A": 0.065}, "run_times": ["structure search with the learned potential PET-MAD and D3 (185 atoms): 238 s on 16 vCPUs (AMD EPYC).", "r²SCAN+rVV10 potentials and edges of a bulk crystal in our DFT code (7 atoms): 5 s on 16 vCPUs (AMD EPYC).", "HSE06 band edges of a bulk crystal in our DFT code (7 atoms): 6 s on 16 vCPUs (AMD EPYC).", "r²SCAN+rVV10 relaxation of a slab in our DFT code, 3 runs (80 to 185 atoms): 45 to 349 s each on 16 vCPUs (Intel Xeon).", "r²SCAN+rVV10 single point of a slab in our DFT code (185 atoms): 211 s on 60 vCPUs (AMD EPYC).", "r²SCAN+rVV10 single point of a slab in our DFT code, 2 runs (80 to 105 atoms): 77 to 149 s each on 16 vCPUs (AMD EPYC)."]}